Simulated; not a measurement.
{"subject": "The ideal tensile strength of the Σ5 (310)[001] symmetric tilt boundary of NiAl (CsCl type), with B as an interstitial", "series": ["Tensile strength of the Σ5 (310)[001] symmetric tilt boundary of NiAl (CsCl type) with guests, at 1.9 atoms per nm²", "Tensile strength of grain boundaries of NiAl (CsCl type) with B as an interstitial"], "method": "Plane-wave PAW DFT in VASP 6.6.1 (our patched build, which its runs name), at 0 K, without vibrations or spin–orbit coupling. A periodic bicrystal is stretched along its boundaries' normal, with its width held at the bulk's and no shear strain, and its atoms are relaxed at each step. The strength is the highest normal stress on that path. r²SCAN, PBEsol and RPBE each have a path of their own, on their own lattice and with their own random shaking. The cell is too small for a crack or a dislocation to start locally, so this is an ideal strength, far above a real one. The cell has 112 sites, is 5.7 Å across at its narrowest, and has two equivalent boundaries about 13 Å apart. Their starting form was proposed by a search on potentials, relaxed by DFT in our DFT code, and scaled to VASP's lattice. Strains count from that clean cell's height. Each boundary has one B atom for every 0.52 nm², started at the site that was lowest for it in a wider cell, though another may be lower at this coverage. Whether so much would gather there isn't tested. A large guest's path starts compressed, and that of a small one on a site may start stretched. The clean boundary is pulled in the same cell, which may be wider than its smallest repeat, and so weaker. The steps are of 3% strain, until the stress has fallen by a fifth, or for three steps after its highest. A bicrystal goes on past such a fall while it has slid more than it has opened, and for up to six steps after its highest while its stress is rising again. Two more, of 1.5% and 0.75%, then start from the highest point so far, and from any earlier peak that it fell a fifth from. Each step's start is shaken by 0.02 Å, and relaxed without symmetry, by an optimiser of ours, to 0.008 eV/Å, or until its stress is 30% under the highest. So a stress that is marked as not fully relaxed shows only where we stopped, and might have fallen to nothing. No test for saddles follows, and the highest point usually lies slightly past an instability. The datasets are Al, B and Ni, the cutoff is 450 eV, and the Gaussian smearing is 0.15 eV. The bicrystal's mesh is 5×3×1. Stresses are corrected for the basis's own (Pulay) stress, which was found from the bulk's energies, and is +0.1 GPa in r²SCAN. The k-points that are listed for the lattice's runs are counted before the crystal's symmetry reduced them. The paths have no spin. r²SCAN's highest point is also solved from a start with parallel moments on its transition metals, though a rough first run in PBEsol can remove weak ones.", "known_errors": "In our tests, other shaking and a finer k-mesh changed 15 strengths of six boundaries by a median 2%, but one by over 10% (Cu with Bi), and moved Cu's stresses before the peak by up to 9% of its strength, and Al's by about 5%. Merely rerunning an Ir boundary that rearranges changed its strength by up to 12%. Doubling the cell's narrow side lowered the strength of Mo's Σ5 (310) by 11%, and made the Σ3 (111) of Mo and W give way sooner too, but didn't change that of NiAl's Σ5 (310). A second code, our DFT code, with the unstretched cell's height and shear relaxed, gave seven r²SCAN strengths from 5% lower to 0.5% higher. ", "lab_check": "Guests' effects on this strength in compounds have no lab check.", "the_clean_boundary": {"strain_percent_and_stress_GPa": {"r²SCAN": [[0.0, -0.1], [3.0, 6.7], [6.0, 11.9], [9.0, 15.9], [12.0, 19.2], [15.0, 21.1], [15.75, 21.2], [16.5, 14.8, "not fully relaxed"], [18.0, 14.4, "not fully relaxed"], [21.0, 15.9], [24.0, 13.1, "not fully relaxed"]], "PBEsol": [[0.0, 0.1], [3.0, 6.6], [6.0, 11.6], [9.0, 15.6], [12.0, 18.9], [15.0, 20.9], [15.75, 21.1], [16.5, 15.2], [18.0, 14.3, "not fully relaxed"], [21.0, 14.2, "not fully relaxed"], [24.0, 15.1], [27.0, 15.9], [30.0, 13.9, "not fully relaxed"]], "RPBE": [[0.0, -0.1], [3.0, 5.5], [6.0, 9.8], [9.0, 13.2], [12.0, 15.9], [15.0, 17.5], [15.75, 12.3], [16.5, 12.8], [18.0, 12.3, "not fully relaxed"], [21.0, 12.2, "not fully relaxed"], [24.0, 11.3, "not fully relaxed"]]}, "strength_GPa": {"r²SCAN": 21.2, "PBEsol": 21.1, "RPBE": 17.5}, "r²SCAN_at_the_highest_stress": {"mean_sideways_stress_GPa": 15.2, "shear_stress_on_the_plane_GPa": 0.0}, "r²SCAN_structures": {"most_stretched_bond": {"atoms": "Ni–Ni", "length_A": {"at_0_percent": 2.36, "at_the_highest_stress": 3.12}, "its_nearer_atom_from_a_boundary_A": 1.2}, "roomiest_hole": {"at_0_percent": {"radius_to_the_nearest_nucleus_A": 2.1, "that_atom's_first_distance_from_a_boundary_A": 1}, "at_the_highest_stress": {"radius_to_the_nearest_nucleus_A": 2.3, "that_atom's_first_distance_from_a_boundary_A": 1}, "at_24_percent_not_fully_relaxed": {"radius_to_the_nearest_nucleus_A": 3.3, "that_atom's_first_distance_from_a_boundary_A": 1}}, "largest_sideways_slip_between_neighbours_A": {"at_the_highest_stress": 0.3, "at_24_percent_not_fully_relaxed": 2.7}}}, "the_boundary_with_B": {"strain_percent_and_stress_GPa": {"r²SCAN": [[0.0, -2.1], [3.0, 4.9], [6.0, 10.4], [9.0, 15.1], [12.0, 18.8], [15.0, 21.5], [18.0, 23.4], [18.75, 16.1, "not fully relaxed"], [19.5, 16.4, "not fully relaxed"], [21.0, 15.9, "not fully relaxed"]], "PBEsol": [[0.0, -2.0], [3.0, 4.7], [6.0, 10.2], [9.0, 14.7], [12.0, 18.3], [15.0, 20.9], [18.0, 21.9], [18.75, 15.2, "not fully relaxed"], [19.5, 14.8, "not fully relaxed"], [21.0, 15.3, "not fully relaxed"]], "RPBE": [[0.0, -1.7], [3.0, 4.1], [6.0, 8.8], [9.0, 12.6], [12.0, 15.7], [15.0, 17.9], [18.0, 19.3], [18.75, 13.4, "not fully relaxed"], [19.5, 13.5, "not fully relaxed"], [21.0, 13.5, "not fully relaxed"]]}, "strength_GPa": {"r²SCAN": 23.4, "PBEsol": 21.9, "RPBE": 19.3}, "r²SCAN_at_the_highest_stress": {"mean_sideways_stress_GPa": 17.2, "shear_stress_on_the_plane_GPa": 0.0}, "r²SCAN_structures": {"most_stretched_bond": {"atoms": "Ni–Ni", "length_A": {"at_0_percent": 2.73, "at_the_highest_stress": 3.42}, "its_nearer_atom_from_a_boundary_A": 1.2}, "roomiest_hole": {"at_0_percent": {"radius_to_the_nearest_nucleus_A": 2.1, "that_atom's_first_distance_from_a_boundary_A": 2}, "at_the_highest_stress": {"radius_to_the_nearest_nucleus_A": 2.3, "that_atom's_first_distance_from_a_boundary_A": 1}, "at_21_percent_not_fully_relaxed": {"radius_to_the_nearest_nucleus_A": 3.3, "that_atom's_first_distance_from_a_boundary_A": 1}}, "largest_sideways_slip_between_neighbours_A": {"at_the_highest_stress": 0.3, "at_21_percent_not_fully_relaxed": 1.9}}}, "result": {"strength_GPa": {"r²SCAN": 23.4, "PBEsol": 21.9, "RPBE": 19.3}, "change_from_the_clean_boundary_percent": {"r²SCAN": 10.4, "PBEsol": 3.6, "RPBE": 10.0}, "agreement": "The methods span 18% of the highest strength. In r²SCAN and RPBE it's stronger than the clean boundary. In PBEsol it's within 10% of the clean boundary, which is too close to tell."}, "structure": {"about": "The bicrystal at its highest stress, relaxed in r²SCAN, in Cartesian Å. Its boundaries began near 0.5 and 0.0 of its height.", "cell": [[5.724, 0.0, 0.0], [2.862, 9.051, 0.0], [0.0, 0.0, 30.831]], "atoms": ["Al 7.15 5.12 -0.01", "Ni 5.83 0.40 30.84", "Ni 5.66 6.86 1.35", "Al 1.43 2.27 1.51", "Al 1.43 -0.35 2.43", "Ni 5.72 4.24 2.23", "Al 7.15 6.05 3.45", "Ni 5.72 1.48 3.57", "Ni 5.72 7.89 4.60", "Al 1.43 3.41 4.47", "Ni 5.72 5.28 5.55", "Al 1.43 0.75 5.63", "Al 7.15 7.15 6.68", "Ni 5.72 2.67 6.59", "Al 7.16 4.52 7.70", "Ni 0.00 0.00 7.70", "Ni 5.73 6.38 8.81", "Al 1.43 1.90 8.71", "Al 7.16 8.30 9.78", "Ni 5.73 3.77 9.84", "Al 7.16 5.64 10.93", "Ni 5.73 1.16 10.80", "Ni 5.73 7.57 11.83", "Al 1.44 2.99 11.95", "Ni 5.73 4.80 13.17", "Al 7.16 9.43 12.95", "Al 7.16 6.80 13.89", "Ni 5.80 2.18 14.05", "Al 1.44 4.00 15.41", "Ni 5.61 8.65 15.42", "Ni 5.79 2.18 16.76", "Al 7.16 6.80 16.92", "Al 7.16 9.43 17.88", "Ni 5.73 4.81 17.64", "Al 1.44 2.99 18.86", "Ni 5.73 7.57 18.98", "Ni 5.73 1.16 20.02", "Al 7.16 5.64 19.88", "Ni 5.73 3.77 20.96", "Al 7.16 8.30 21.03", "Al 1.43 1.90 22.10", "Ni 5.73 6.37 22.00", "Al 7.15 4.52 23.12", "Ni 0.00 0.00 23.11", "Ni 5.72 2.67 24.23", "Al 7.15 7.15 24.13", "Al 1.43 0.75 25.19", "Ni 5.72 5.28 25.26", "Al 1.43 3.41 26.35", "Ni 5.72 7.89 26.21", "Ni 5.72 1.48 27.25", "Al 7.15 6.05 27.37", "Ni 5.72 4.24 28.60", "Al 1.43 -0.35 28.39", "Al 1.43 2.27 29.31", "Ni 5.65 6.87 29.47", "Al 4.29 5.05 -0.01", "Ni 2.74 0.40 30.83", "Ni 2.92 6.86 1.35", "Al 4.29 2.25 1.51", "Al 4.29 -0.38 2.46", "Ni 2.86 4.24 2.23", "Al 4.29 6.06 3.44", "Ni 2.86 1.48 3.56", "Ni 2.86 7.89 4.61", "Al 4.29 3.41 4.46", "Ni 2.86 5.28 5.55", "Al 4.29 0.75 5.62", "Al 4.29 7.15 6.68", "Ni 2.86 2.67 6.59", "Al 4.30 4.53 7.70", "Ni 2.87 0.00 7.70", "Ni 2.86 6.38 8.81", "Al 4.30 1.90 8.72", "Al 4.30 8.30 9.77", "Ni 2.87 3.77 9.84", "Al 4.30 5.63 10.93", "Ni 2.87 1.16 10.80", "Ni 2.87 7.57 11.83", "Al 4.30 3.00 11.95", "Ni 2.87 4.80 13.18", "Al 4.30 9.39 12.97", "Al 4.30 6.78 13.89", "Ni 2.81 2.18 14.05", "Al 4.30 3.93 15.41", "Ni 2.98 8.65 15.36", "Ni 2.80 2.18 16.76", "Al 4.30 6.78 16.92", "Al 4.30 9.40 17.84", "Ni 2.86 4.81 17.63", "Al 4.30 3.00 18.86", "Ni 2.87 7.57 18.97", "Ni 2.86 1.16 20.02", "Al 4.30 5.64 19.88", "Ni 2.86 3.77 20.97", "Al 4.30 8.29 21.04", "Al 4.29 1.90 22.10", "Ni 2.86 6.38 22.00", "Al 4.29 4.53 23.11", "Ni 2.86 0.00 23.12", "Ni 2.86 2.67 24.23", "Al 4.29 7.15 24.13", "Al 4.29 0.75 25.20", "Ni 2.86 5.28 25.26", "Al 4.29 3.41 26.35", "Ni 2.86 7.89 26.22", "Ni 2.86 1.48 27.25", "Al 4.29 6.05 27.37", "Ni 2.86 4.24 28.59", "Al 4.29 -0.38 28.36", "Al 4.29 2.25 29.31", "Ni 2.92 6.87 29.47", "B 1.44 1.25 15.40", "B 4.29 7.80 30.83"]}, "run_times": ["r²SCAN stresses of the perfect crystal, for its lattice, in VASP (2 atoms): 147 s on 16 vCPUs (AMD EPYC).", "PBEsol stresses of the perfect crystal, for its lattice, in VASP (2 atoms): 54 s on 16 vCPUs (AMD EPYC).", "RPBE stresses of the perfect crystal, for its lattice, in VASP (2 atoms): 96 s on 16 vCPUs (AMD EPYC).", "r²SCAN relaxation in VASP, 21 runs (112 to 114 atoms): 2,198 to 25,827 s each on 32 vCPUs (AMD EPYC, Intel Xeon).", "r²SCAN single point from other starting moments in VASP, 2 runs (112 to 114 atoms): 2,484 to 3,211 s each on 32 vCPUs (Intel Xeon).", "PBEsol relaxation in VASP, 23 runs (112 to 114 atoms): 1,297 to 16,497 s each on 32 vCPUs (AMD EPYC, Intel Xeon).", "RPBE relaxation in VASP, 21 runs (112 to 114 atoms): 978 to 14,367 s each on 32 vCPUs (AMD EPYC, Intel Xeon)."]}